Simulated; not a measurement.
{"formula": "LuPu2O6", "space_group": "Immm", "property": "plasma frequency and Fermi velocity", "method": {"name": "r²SCAN+U (U = 1 eV on Pu)", "program": "The DFT code and BoltzTraP2 26.3.1", "known_error": "In our tests on 28 metals, its plasma frequencies missed the measured ones by 13% in the median and were mostly too high, most of all in the magnets Fe and FeSn, at 1.7 and 2.6 times the measured."}, "notes": ["BoltzTraP2 interpolated the bands from 11284 irreducible k-points. The sums over the Fermi surface are at 300 K, without spin–orbit coupling, averaged over magnetic domains. The plasma frequency is Drude's, unscreened. All electrons are taken to have one mean free path λ, which isn't calculated. Correlations that make electrons heavier are left out.", "In reality an actinide's 5f bands are much changed by spin–orbit coupling and by correlation, which are left out, so these figures are only a rough guide wherever those bands reach the Fermi level.", "These figures depend on the U, and this method can leave a real Mott insulator metallic.", "These are the figures of the magnetic order that is given, and can change much with that order.", "The remaining notes are on the crystal's structure and ground state.", "r²SCAN+U can choose the wrong magnetic order, or give one to a crystal that really has none."], "caution": "Some of these results are doubtful; see the notes after them.", "values": {"plasma_frequency_eV": 0.72, "rms_fermi_velocity_1e5_m_per_s": 1.61, "resistivity_times_mean_free_path_1e-16_ohm_m2": 169, "lowest_plasma_frequency_eV": 0.37, "highest_plasma_frequency_eV": 1.05, "resistivity_times_mean_free_path_along_best_axis_1e-16_ohm_m2": 86.5, "resistivity_times_mean_free_path_along_worst_axis_1e-16_ohm_m2": 400, "spin_polarisation_of_current_percent": 100}, "structure": {"cell": {"a": 3.809, "b": 5.314, "c": 11.155}, "sites": [["Lu", "2a", 0, 0, 0], ["Pu", "4i", 0, 0, 0.3344], ["O", "4h", 0, 0.2461, 0.5], ["O", "8l", 0, 0.2529, 0.1686]], "relaxed_in": "r²SCAN+U (U = 1 eV on Pu)", "starting_structure": "a guess, made by putting other elements into another crystal's structure, and relaxing or resizing it with learned potentials"}, "ground_state": {"method": "r²SCAN+U", "program": "dft", "energy_above_hull_meV_per_atom": 3, "magnetic_order": "ferromagnetic"}, "notes_on_the_results": {"notes": ["The plasma frequency is 1.05 eV along c, 0.58 along b and 0.37 along a, with a root mean square of 0.72.", "The resistivity times λ is 86.5 × 10⁻¹⁶ Ω m² along c, 268 along b and 400 along a, with a harmonic mean of 169.", "The mean plasma frequency is 0.72 eV for the majority spin and 0.00 eV for the minority spin, which add in squares. In these sums the two spins have 0.10 and 0.00 states per eV and atom. With one relaxation time, the current's spin polarisation is 100%, in favour of the majority spin.", "In this method it has few carriers, whose number rests on a slight overlap of the bands, so these figures are only rough.", "The remaining notes are on the crystal's structure and ground state.", "The ground state's moments on plutonium are the spins alone, without the orbital moments that spin–orbit coupling brings. The real moments on plutonium, and their order, may be quite different, or they may vanish.", "An order of the f orbitals strains the crystal by up to 1.0% and shifts atoms by up to 0.01 Å, which is averaged out in the structure that is given.", "The crystal comes out as a metal with its U, which suits insulators: a U favours moments, and an order of charges or orbitals that would open a gap can be missed."]}, "run_times": {"this_property": ["r²SCAN+U single point with band energies, 35 runs (9 atoms, 960 k-points, spin-polarised): from 82 s to 2.7 min (both of those: bands at 594 k-points) on 16 vCPUs (Intel Xeon), summing to 70 min.", "BoltzTraP2, band interpolation and Boltzmann transport, 3 runs (9 atoms): from 2 s (2 bands, 176 irreducible k-points) to 7 s (3 bands, 1,352 irreducible k-points) on 4 vCPUs (Intel Xeon), summing to 12 s.", "BoltzTraP2, band interpolation and Boltzmann transport, 2 runs (9 atoms, 3 bands): 30 s (4,016 irreducible k-points) and 6.3 min (11,284 irreducible k-points) on 32 vCPUs (AMD EPYC).", "Together these used 22 vCPU-hours."]}}